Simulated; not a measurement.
{"property": "segregation of a dopant, solute or vacancy to a planar fault", "host": "SiC", "host_structure": "4H", "fault": "single Shockley stacking fault (3,1) on (0 0 0 1)", "guest": "As on a site of Si, at a charge of +1", "series": ["Guests on sites of Si at the single Shockley stacking fault (3,1) on (0 0 0 1) in 4H-SiC"], "definition": "A segregation energy is that of the cell with the guest at a site, less that with it at the reference, 14.2 Å from the fault's middle. A negative one means that the fault binds the guest. The fault's numbers are Zhdanov's, counted towards the Si face. The cell has a uniform background of opposite charge, and no free carriers. The record is for this charge alone, which needn't be the stable one. The fault is polar: in r²SCAN an electron's potential energy steps by −0.009 eV across it, as the height rises towards the cation face. So a positive guest lies 0.009 eV higher anywhere above the fault, until free carriers screen the step. Its energies are shifted to count from the crystal on the other side, with the repeated cell's own field taken out. Every method takes r²SCAN's step, so they agree more than they otherwise would. The perfect crystal has two unlike sites, and the reference is the lower, which is hexagonal. Far from the fault the cubic one lies 0.001 eV higher in r²SCAN, and that much of such a site's energy isn't the fault's doing.", "method": "r²SCAN in VASP 6.6.1, with plane waves and PAW, in a fixed periodic cell of 288 sites, in which the faults lie 30 Å apart and the guest 10.7 Å from its images. The learned potential PET-MAD, which knows no charge, relaxed 24 starts, with the guest or its neighbours pushed off each site. r²SCAN relaxed every atom, from each ideal site, shaken and without symmetry. It took the PAW files C, Si and As, and our own optimiser moved the atoms. Any Bader charges are critic2's, on VASP's grid, and any moments are within the PAW spheres. The plane waves had a cutoff of 500 eV, with Gaussian smearing of 0.01 eV, and energies are taken to zero width. The k-mesh was 2×2×1, shifted off Γ. Each final structure was run with and without spin, unless it had closed shells and a gap of over 0.4 eV, and the lower state kept. HSE06 and PBEsol repeated the main sites as single points on r²SCAN's structures, at 500 and 500 eV. The structures were scaled by 1.001 for PBEsol, which brings the pure host to that functional's own volume. HSE06 began from r²SCAN's spin, at the one k-point (¼, ¼, ¼) and with a coarser grid for the orbitals, and its energies add r²SCAN's change from those to its own mesh and grid. There is no spin–orbit coupling, and no vibration or temperature. Neighbours are listed out to 2.30 Å, or to 1.22 times the nearest one's distance if that is more. The clean fault's and the perfect crystal's values are from smaller cells, with their own meshes and cutoffs. VASP's warning BRMIX is harmless where it comes from starting a charged cell with neutral atoms' densities.", "known_errors": "No segregation energy has been checked against a measurement. Wider or longer cells moved ten guests' energies by 0.003 eV (3%) on average, and at most by 0.019. A search with about three times the starts, and harder shakes, changed one of 32 cases drawn at random by over 0.01 eV: an interstitial H, by 0.08. None of those guests had a lone pair. Any checks and tests that are quoted were made in another program, our DFT code, on like cells. On 33 cases in semiconductors, the two programs' segregation energies differed on average by 0.005 eV (2%) in r²SCAN and 0.004 (2%) in HSE06, and at most by 0.04 of 1.5 eV.", "segregation_energy_on_the_site_nearest_the_fault's_middle_eV": {"r2SCAN": 0.026, "HSE06": 0.025, "PBEsol": 0.024}, "agreement": "The methods agree on the sign. They span 0.002, or 8% of their mean size.", "lowest_site_near_the_fault": {"height_ang": -3.47, "segregation_energy_eV": {"r2SCAN": 0.0, "HSE06": -0.003, "PBEsol": -0.003}}, "sites": [{"height_ang": -0.95, "segregation_energy_eV": {"r2SCAN": 0.026, "HSE06": 0.025, "PBEsol": 0.024}, "r2SCAN": {"without_the_guest": {"stacking": "cubic", "neighbours_ang": "3 C at 1.883, 1 C at 1.888"}, "neighbours_ang": "4 C at 1.927", "move_off_the_site_ang": 0.0, "bader_charge_e": 1.3, "gap_on_a_mesh_that_misses_the_band_edges_eV": 2.27}}, {"height_ang": 1.57, "segregation_energy_eV": {"r2SCAN": 0.073, "HSE06": 0.076, "PBEsol": 0.07}, "r2SCAN": {"without_the_guest": {"stacking": "hexagonal", "neighbours_ang": "3 C at 1.884, 1 C at 1.893"}, "neighbours_ang": "3 C at 1.928, 1 C at 1.936", "move_off_the_site_ang": 0.0, "bader_charge_e": 1.3, "gap_on_a_mesh_that_misses_the_band_edges_eV": 2.32}}, {"height_ang": -3.47, "segregation_energy_eV": {"r2SCAN": 0.0, "HSE06": -0.003, "PBEsol": -0.003}, "r2SCAN": {"without_the_guest": {"stacking": "cubic", "neighbours_ang": "3 C at 1.882, 1 C at 1.888"}, "neighbours_ang": "4 C at 1.924", "move_off_the_site_ang": 0.01, "bader_charge_e": 1.3, "gap_on_a_mesh_that_misses_the_band_edges_eV": 2.34}}, {"height_ang": 4.09, "segregation_energy_eV": {"r2SCAN": 0.047}, "r2SCAN": {"without_the_guest": {"stacking": "hexagonal", "neighbours_ang": "3 C at 1.884, 1 C at 1.893"}, "neighbours_ang": "3 C at 1.925, 1 C at 1.933", "move_off_the_site_ang": 0.0, "bader_charge_e": 1.3, "gap_on_a_mesh_that_misses_the_band_edges_eV": 2.42}}, {"height_ang": -13.54, "segregation_energy_eV": {"r2SCAN": 0.001}, "r2SCAN": {"without_the_guest": {"stacking": "cubic", "neighbours_ang": "3 C at 1.882, 1 C at 1.888"}, "neighbours_ang": "4 C at 1.923", "move_off_the_site_ang": 0.01, "bader_charge_e": 1.3, "gap_on_a_mesh_that_misses_the_band_edges_eV": 2.64}}, {"height_ang": 14.16, "role": "the reference", "stands_at_eV": 0.009, "r2SCAN": {"without_the_guest": {"stacking": "hexagonal", "neighbours_ang": "3 C at 1.885, 1 C at 1.894"}, "neighbours_ang": "3 C at 1.928, 1 C at 1.938", "move_off_the_site_ang": 0.0, "bader_charge_e": 1.3, "gap_on_a_mesh_that_misses_the_band_edges_eV": 2.67}}], "clean_fault_r2SCAN": {"energy_mJ_per_m2": 15.1, "expansion_along_the_normal_ang": 0.001, "volume_for_each_site_ang3": 10.32}, "perfect_crystal_r2SCAN": {"space_group": "P6_3mc (186)", "unstrained_cell_to_which_the_indices_refer": {"a_ang": 3.076, "b_ang": 3.076, "c_ang": 10.071, "alpha": 90.0, "beta": 90.0, "gamma": 120.0}, "bulk_modulus_at_fixed_shape_and_sites_GPa": 228, "unstrained_gap_on_its_own_denser_mesh_eV": 2.61}, "structures_r2SCAN": {"about": "The atoms are those nearest the guest, in Å from it, with z along the fault's normal.", "cell_ang": [[9.228, -5.328, 0.0], [0.0, 10.655, 0.0], [-1.538, -0.888, 30.214]], "at_a_height_of_-0.95_ang": ["As 0.000 0.000 0.000", "C -1.573 -0.908 -0.642", "C 0.000 1.816 -0.642", "C 1.573 -0.908 -0.642", "C 0.000 0.000 1.930", "Si 1.561 2.682 0.009", "Si 3.103 0.011 0.009", "Si -1.542 -2.693 0.009", "Si 1.542 -2.693 0.009", "Si -3.103 0.011 0.009", "Si -1.561 2.682 0.009", "Si -1.544 -0.892 -2.551", "Si -0.001 1.782 -2.551", "Si 1.542 -0.891 -2.551", "Si 0.000 -1.802 2.540", "Si -1.561 0.901 2.540", "Si 1.561 0.901 2.540"], "at_the_reference": ["As 0.000 0.000 0.000", "C 1.573 0.908 -0.648", "C 0.000 -1.816 -0.648", "C -1.573 0.908 -0.648", "C 0.000 0.000 1.938", "Si 1.543 2.692 0.009", "Si 3.103 -0.010 0.009", "Si -1.560 -2.682 0.010", "Si 1.560 -2.682 0.009", "Si -3.103 -0.010 0.010", "Si -1.543 2.692 0.009", "Si 1.562 0.902 2.540", "Si 1.543 0.890 -2.556", "Si 0.000 -1.803 2.541", "Si -1.561 0.902 2.541", "Si -0.001 -1.782 -2.555", "Si -1.544 0.890 -2.555"]}, "run_times": ["r²SCAN relaxation of the perfect crystal, in VASP (8 atoms): 614 s on 16 vCPUs (AMD EPYC).", "r²SCAN relaxation of a fault, with single points of it and of the perfect crystal, in VASP, 2 runs (24 to 40 atoms): 473 to 1,213 s each on 32 vCPUs (AMD EPYC).", "a search of a guest's sites and forms on the learned potential PET-MAD (288 atoms): 120 s on 16 vCPUs (Intel Xeon).", "r²SCAN runs of the wide cell without a guest, in VASP, 2 runs (288 atoms): 883 to 6,084 s each on 32 vCPUs (AMD EPYC).", "r²SCAN relaxation and single point of a guest at one site, in VASP, 6 runs (288 atoms): 2,818 to 5,121 s each on 32 vCPUs (AMD EPYC, Intel Xeon).", "HSE06 single points on r²SCAN's structures, in VASP, 4 runs (288 atoms): 2,622 to 3,938 s each on 32 vCPUs (AMD EPYC, Intel Xeon).", "PBEsol search for the perfect crystal's volume, in VASP (8 atoms): 41 s on 16 vCPUs (AMD EPYC).", "PBEsol single points on r²SCAN's structures, in VASP, 4 runs (288 atoms): 390 to 638 s each on 32 vCPUs (AMD EPYC, Intel Xeon)."]}